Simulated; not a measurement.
{"material": "amorphous La₄₂Si₄₀Y₁₀Ti₈ oxide", "family": "silicate, aluminate and oxynitride glasses", "design": {"Al": 0, "Mg": 0, "Sr": 0, "La": 42, "Y": 10, "Sc": 0, "Ta": 0, "Ti": 8, "nitrogen": 0}, "nominal_atomic_percent": {"La": 15.33, "Si": 14.6, "Y": 3.65, "Ti": 2.92, "O": 63.5}, "method": "One small cell of this glass, which a learned potential quenched from the melt. r²SCAN in the DFT code relaxed the atoms without spin, in a cell whose volume the potential had set, and HSE06 was run on the result. A gap lies between a cell's highest filled and lowest empty levels at Γ, so tail and defect states count. The formation energy is from the elements' crystals and O₂ and N₂ molecules, with no correction. The quench is many orders of magnitude faster than any real melt's, and the glass has no hydrogen or pores, so a deposited film may be denser or lighter. This composition may crystallise or unmix when it is really melted.", "check_against_measurements": "None of these values has been checked against measurements.", "atoms_in_the_cell": {"La": 13, "O": 52, "Si": 12, "Ti": 2, "Y": 3}, "shows_crystalline_order": false, "formation_energy_ev_per_atom": -3.423, "r2scan_gap_ev": 4.429, "hse06_gap_ev": 5.717, "relaxation": {"converged": true, "steps": 7, "energy_change_ev": -0.17, "largest_force_left_ev_per_angstrom": 0.061}, "structure_from_the_learned_potential": {"cubic_cell_side_angstrom": 10.634, "positions_angstrom": {"La": [[1.929, 8.451, 6.679], [10.599, 5.437, 4.761], [0.857, 3.935, 8.291], [9.645, 8.701, 2.068], [6.017, 9.826, 4.226], [10.164, 0.934, 4.332], [7.685, 1.521, 7.213], [7.951, 5.62, 7.42], [8.691, 1.402, 0.189], [4.736, 6.56, 9.911], [4.432, 10.514, 8.762], [6.511, 6.063, 3.069], [1.491, 1.202, 1.149]], "O": [[5.748, 8.825, 10.4], [1.112, 7.229, 8.543], [9.064, 7.181, 5.53], [6.644, 0.407, 8.988], [4.369, 4.071, 6.547], [2.79, 7.373, 0.493], [0.479, 1.731, 9.554], [1.977, 5.062, 5.995], [4.679, 9.221, 6.409], [1.712, 1.744, 3.495], [9.066, 7.367, 8.761], [2.703, 10.236, 10.595], [3.42, 8.405, 8.74], [3.985, 6.661, 6.542], [7.03, 5.526, 9.832], [6.732, 3.572, 3.379], [5.316, 1.507, 6.826], [7.946, 3.272, 8.863], [10.486, 9.467, 5.73], [6.183, 7.433, 7.802], [6.098, 7.442, 5.072], [1.283, 9.6, 2.489], [1.131, 5.262, 2.42], [3.82, 8.6, 3.1], [10.49, 1.666, 6.998], [10.155, 3.229, 1.053], [6.227, 0.25, 1.679], [2.485, 10.233, 4.754], [10.057, 4.952, 7.01], [9.085, 6.05, 2.329], [9.319, 0.09, 8.751], [4.352, 1.171, 3.665], [7.732, 1.461, 4.705], [5.308, 3.757, 9.373], [2.914, 1.97, 5.828], [3.385, 2.36, 8.359], [1.713, 7.666, 4.247], [10.481, 5.606, 10.2], [6.969, 3.076, 0.638], [3.759, 2.42, 0.453], [8.565, 9.437, 4.072], [4.923, 5.786, 1.527], [7.885, 9.485, 6.569], [1.322, 10.191, 8.167], [8.122, 9.527, 0.431], [0.156, 8.272, 10.617], [4.042, 5.359, 4.203], [9.403, 3.373, 4.184], [7.474, 3.782, 5.948], [2.829, 4.571, 9.621], [9.886, 0.535, 1.976], [6.711, 8.38, 2.306]], "Si": [[3.785, 3.294, 9.711], [3.562, 5.26, 5.733], [10.456, 7.095, 9.506], [7.814, 3.108, 4.51], [6.583, 9.404, 1.043], [6.87, 3.932, 9.9], [8.997, 8.818, 5.553], [5.285, 7.713, 6.458], [0.152, 0.686, 8.291], [4.082, 2.506, 6.823], [2.92, 1.179, 4.408], [2.341, 9.038, 3.571]], "Ti": [[2.09, 8.613, 10.033], [10.294, 4.974, 1.368]], "Y": [[7.686, 9.08, 8.82], [3.045, 6.424, 2.497], [5.436, 2.27, 2.028]]}}, "structure_relaxed_by_dft": {"cubic_cell_side_angstrom": 10.634, "positions_angstrom": {"La": [[1.895, 8.499, 6.702], [10.593, 5.456, 4.706], [0.893, 3.99, 8.222], [9.684, 8.722, 2.064], [5.999, 9.774, 4.247], [10.166, 0.952, 4.415], [7.665, 1.555, 7.233], [7.953, 5.612, 7.418], [8.692, 1.418, 0.164], [4.741, 6.564, 9.898], [4.434, 10.537, 8.851], [6.559, 6.026, 3.093], [1.464, 1.235, 1.148]], "O": [[5.758, 8.822, 10.414], [1.133, 7.194, 8.522], [9.059, 7.176, 5.525], [6.656, 0.409, 9.012], [4.36, 4.043, 6.529], [2.839, 7.371, 0.524], [0.472, 1.767, 9.51], [1.978, 5.055, 6.01], [4.663, 9.205, 6.406], [1.715, 1.768, 3.497], [9.084, 7.374, 8.721], [2.668, 10.238, 10.591], [3.415, 8.425, 8.781], [3.99, 6.641, 6.558], [7.035, 5.55, 9.886], [6.738, 3.545, 3.343], [5.289, 1.482, 6.874], [7.941, 3.317, 8.861], [10.449, 9.474, 5.835], [6.169, 7.435, 7.82], [6.102, 7.434, 5.097], [1.318, 9.605, 2.457], [1.134, 5.281, 2.398], [3.818, 8.588, 3.157], [10.44, 1.658, 6.94], [10.166, 3.23, 1.087], [6.235, 0.235, 1.671], [2.439, 10.232, 4.751], [10.033, 4.904, 6.947], [9.107, 5.989, 2.342], [9.32, 0.112, 8.732], [4.349, 1.153, 3.685], [7.726, 1.458, 4.731], [5.314, 3.808, 9.326], [2.903, 1.947, 5.836], [3.365, 2.377, 8.369], [1.657, 7.671, 4.235], [10.453, 5.569, 10.133], [6.93, 3.056, 0.61], [3.821, 2.396, 0.41], [8.607, 9.438, 4.076], [4.957, 5.797, 1.55], [7.841, 9.485, 6.541], [1.346, 10.264, 8.114], [8.136, 9.523, 0.426], [0.18, 8.214, 10.609], [4.049, 5.36, 4.218], [9.385, 3.371, 4.18], [7.424, 3.837, 5.899], [2.85, 4.585, 9.672], [9.914, 0.529, 1.935], [6.72, 8.371, 2.314]], "Si": [[3.81, 3.314, 9.701], [3.563, 5.254, 5.744], [10.468, 7.075, 9.473], [7.797, 3.098, 4.501], [6.609, 9.387, 1.047], [6.864, 3.957, 9.905], [8.987, 8.812, 5.565], [5.273, 7.703, 6.476], [0.144, 0.716, 8.249], [4.068, 2.487, 6.834], [2.905, 1.166, 4.407], [2.323, 9.028, 3.575]], "Ti": [[2.11, 8.588, 10.085], [10.314, 4.971, 1.338]], "Y": [[7.692, 9.076, 8.797], [3.069, 6.418, 2.523], [5.445, 2.256, 2.041]]}}, "run_times": ["a learned potential's quench at 7 K/ps in LAMMPS, 4 melts to a run, 4 runs (400 to 403 atoms): 3,782 to 3,947 s each on 4 vCPUs (AMD EPYC).", "a learned potential's quench of 6 small cells in LAMMPS (82 atoms): 240 s on 4 vCPUs (AMD EPYC).", "r²SCAN relaxation, 6 runs (77 to 82 atoms): 48 to 94 s each on 16 vCPUs (AMD EPYC, Intel Xeon).", "r²SCAN single point, 6 runs (77 to 82 atoms): 7 to 20 s each on 16 vCPUs (AMD EPYC, Intel Xeon).", "HSE06 single point, 6 runs (77 to 82 atoms): 16 to 28 s each on 16 vCPUs (AMD EPYC, Intel Xeon)."]}